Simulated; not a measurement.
{"series": "Local modes of N_Si–Se_Si in silicon, by charge", "what_changes": "the charge", "about": "These values are gathered from the members' own records, and the series may have further members that aren't given here. A pair of members is compared in the methods that have both. The methods disagree on it if two put it in opposite orders, each by more than any stated margin, and it's otherwise too close to tell if one is within that margin. Signs are counted likewise. A percentage is null where the mean size is within the margin. Agreement between methods doesn't show that they're right.", "quantities": [{"quantity": "the harmonic wavenumber of the highest local vibrational mode of the defect's light atoms and their neighbours, in cm⁻¹", "methods_and_checks": ["Plane-wave PAW DFT in VASP, by finite displacements, in cells of 64 to 224 sites. Each method relaxes the defect itself, on one fixed lattice. A mode counts as local only outside the host's phonon bands, so a defect with none may still vibrate faster than one whose mode lies in a gap between them. Another method's value is for the mode that is highest in r²SCAN, though it may not be that method's own highest. It's r²SCAN's value times their ratio, which may be from a smaller cell or fewer k-points. A small v is a vacancy. For modes of heavier atoms, r²SCAN passed a check against 45 measured lines in semiconductors, with none in an oxide. It found no mode for one. Its harmonic values of the rest were 2.0% off on average and 9% at worst, and its changes between defects in one host were 8% off, with the right sign in 269 of the 270 that were over 3%. HSE06 was about 2% off, and PBEsol and RPBE 3 to 4% too low."], "members": [{"member": "0", "note": "In r²SCAN it lies 29% above the host's phonon bands. The light atom with the largest share is N (78%), which is nearest to Si at 1.83 Å and Si at 1.83 Å. A small gap between its levels may soften it.", "r²SCAN": 672.0, "HSE06": 688.0, "PBEsol": 671.0, "RPBE": 660.0}, {"member": "+1", "note": "In r²SCAN it lies 30% above the host's phonon bands. The light atom with the largest share is N (79%), which is nearest to Si at 1.83 Å and Si at 1.83 Å.", "r²SCAN": 676.0, "HSE06": 695.0, "PBEsol": 680.0, "RPBE": 662.0}], "agreement": {"margin": 10.0, "all methods": {"on_each_member's_sign": {"agree": 2, "disagree": 0}, "on_each_pair's_order": {"agree": 0, "disagree": 0, "too_close_to_tell": 1}}, "HSE06 against r²SCAN": {"on_each_member's_sign": {"agree": 2, "disagree": 0}, "on_each_pair's_order": {"agree": 0, "disagree": 0, "too_close_to_tell": 1}, "mean_difference": 17.5, "mean_absolute_difference_as_percent_of_the_mean_size": 2.6, "mean_absolute_difference_in_changes_between_members_as_percent_of_their_mean_size": null}, "PBEsol against r²SCAN": {"on_each_member's_sign": {"agree": 2, "disagree": 0}, "on_each_pair's_order": {"agree": 0, "disagree": 0, "too_close_to_tell": 1}, "mean_difference": 1.5, "mean_absolute_difference_as_percent_of_the_mean_size": 0.4, "mean_absolute_difference_in_changes_between_members_as_percent_of_their_mean_size": null}, "RPBE against r²SCAN": {"on_each_member's_sign": {"agree": 2, "disagree": 0}, "on_each_pair's_order": {"agree": 0, "disagree": 0, "too_close_to_tell": 1}, "mean_difference": -13.0, "mean_absolute_difference_as_percent_of_the_mean_size": 1.9, "mean_absolute_difference_in_changes_between_members_as_percent_of_their_mean_size": null}}}]}